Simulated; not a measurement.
{"formula": "Th4Pt3Au", "space_group": "Imm2", "property": "Bader charges", "method": {"name": "r²SCAN, with Bader's analysis of the density", "program": "our DFT code", "known_error": "In our tests on over 100 crystals, our DFT code's and VASP's mean charges of an element differed by 0.01 e in the median, and by about 0.3 e at most, in perchlorates, where our DFT code's match a calculation with all the electrons."}, "notes": ["Sites are numbered by element in the order of the structure's list, and are given only where an element's atoms differ by 0.05 e or more.", "A Bader charge is not an oxidation state: in a salt it's usually smaller, and in an alloy it also counts how the atoms share the space.", "Our own script averages the atoms' charges, and gives any maximum of the density on a bond between two like atoms of a non-metal or metalloid to those atoms.", "Electrons between the atoms, as in an electride, count as an atom's unless the density has a maximum there.", "The values leave out spin–orbit coupling."], "values": {"mean_charges_e": {"Th": 1.79, "Pt": -1.85, "Au": -1.62}, "charges_of_unlike_sites_e": {"Pt1": -1.89, "Pt2": -1.83}, "mean_basin_volumes_Å3": {"Th": 22.5, "Pt": 27.7, "Au": 28.1}}, "structure": {"cell": {"a": 3.983, "b": 8.979, "c": 11.267}, "sites": [["Th", "2a", 0, 0, 0], ["Th", "2b", 0, 0.5, 0.0026], ["Th", "4d", 0, 0.2601, 0.2734], ["Pt", "2a", 0, 0, 0.7308], ["Pt", "4d", 0, 0.25, 0.538], ["Au", "2b", 0, 0.5, 0.7257]], "relaxed_in": "r²SCAN", "starting_structure": "a guess, made by putting other elements into another crystal's structure, and relaxing or resizing it with learned potentials"}, "ground_state": {"method": "r²SCAN", "program": "our DFT code", "energy_above_hull_meV_per_atom": 0, "magnetic_order": "none"}, "run_times": {"this_property": ["Our DFT code, r²SCAN single point with Bader charges (8 atoms, 432 k-points): 26 s on 4 vCPUs (AMD EPYC)."]}}